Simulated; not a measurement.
{"material": "C2/m Al₂O₃(100) on P4mm PbTiO₃(100)", "family": "junctions of semiconductors and insulators", "design": {"substrate": "PbTiO3", "film": "Al2O3 C2/m", "fit": 1}, "method": "One abrupt interface between two stoichiometric slabs in vacuum, at 0 K, with the film strained to the substrate. Indices are on the axes of each space group's standard setting. Each crystal was relaxed beforehand in r²SCAN+rVV10 in VASP. The learned potential PET-MAD ranked its faces and endings, and with D3 chose the arrangement, and but for magnetic metals and some other magnets set the film's thinning and inner displacements and each slab's far face, which DFT holds as they are. r²SCAN+rVV10 in our DFT code (PAW, 480 eV, dipole correction) relaxed up to 6 Å on each side of the interface, and the same atoms of each slab alone, for up to three pairs of endings. The values are those of the pair with the highest work of separation less the cost of its two cuts, which is the potential's less what the bare slabs gain in DFT. Band edges are those of the unstrained bulk crystals in HSE06, plus any spin–orbit shift from r²SCAN in VASP, lined up by the atoms' potentials in each slab's middle, and followed to the interface along any field there.", "check_against_measurements": {"summary": "The valence offsets were compared with published measurements on 103 pairs, whatever face was measured, and the conduction offsets on 40, many of them derived from measured gaps. They were 0.91 and 0.93 eV off (root mean square). Half of the valence offsets were within 0.38 eV, but 19 missed by over 1 eV, and the worst by 3.9 eV. Sorted afterwards, those with a face that is said to be made neutral by a partly filled plane, or with a warning of a field, did no better than predicting no change, and those with a gap of over 6 eV were about 1.2 eV off. The work and the dipole are unchecked. About a fifth of the library was added after this comparison: most of its magnets, ordered alloys and semimetals, every crystal of over 24 atoms, and those with Pr, Nd or a noble gas.", "properties": {"valence offset": {"bar": "missed, with a mean error in a change of 0.92 eV, against a bar of 0.35 and 1.76 for predicting no change", "least_change_taken_as_resolved": "0.95 eV"}, "conduction offset": {"bar": "missed, with a mean error in a change of 0.70 eV, against a bar of 0.35 and 1.42 for predicting no change", "least_change_taken_as_resolved": "0.95 eV"}}}, "known_limit": "Our DFT code often warns that a k-mesh, which is shifted off Γ, lacks the crystal's symmetry. For 107 bulk crystals with that warning, the HSE06 gaps were within 0.1 eV of VASP's. Its effect on the slabs is untested.", "warnings": ["Nothing tests how far the two crystals would react in time, or whether this interface could be grown. Other faces, endings or oxygen contents can give very different values."], "substrate": {"formula": "PbTiO3", "space_group": "P4mm", "lattice_lengths_A": [3.895, 3.895, 4.133], "face": "(100)", "cells_in_the_ending": 1, "outer_planes_before_relaxing": "TiO₂, PbO at 1.9 Å", "on_the_relaxed_bare_face": "each element's outermost atom lies at a depth of 0.0 Å for O, 0.2 Å for Ti and 1.8 Å for Pb", "hse06_gap_eV": 2.86, "r2scan_rvv10_gap_without_spin_orbit_coupling_eV": 2.0, "spin_orbit_coupling_included": true, "bare_ionisation_energy_eV": 6.13, "bare_electron_affinity_eV": 3.27}, "film": {"formula": "Al2O3", "space_group": "C2/m", "lattice_lengths_A": [11.754, 2.903, 5.61], "face": "(100)", "cells_in_the_ending": 1, "outer_planes_before_relaxing": "AlO₂, Al at 0.9 Å, O₂ at 2.0 Å", "on_the_relaxed_bare_face": "each element's outermost atom lies at a depth of 0.0 Å for O and 0.3 Å for Al", "note": "The lattice lengths are the unstrained crystal's, and the bare levels the strained film's.", "hse06_gap_eV": 6.64, "r2scan_rvv10_gap_without_spin_orbit_coupling_eV": 5.57, "spin_orbit_coupling_included": false, "bare_ionisation_energy_eV": 7.98, "bare_electron_affinity_eV": 1.35}, "fit": "2 cells of Al₂O₃(100) on 2 of PbTiO₃(100), with [010] along [011], in 32.2 Å² and 130 atoms; the film is strained by +2.9% and −3.9% in the plane and +0.7% along its normal", "values": {"valence_offset_eV": -1.23, "conduction_offset_eV": 2.55, "work_of_separation_J_per_m2": 1.92, "shortest_distance_across_A": 1.95, "interface_dipole_eV": 0.62, "alignment": "straddling (type I), with the lower conduction edge in PbTiO₃ and the higher valence edge in PbTiO₃"}, "standard_errors": {}, "definitions": {"valence_offset_eV": "The film's valence edge less the substrate's.", "conduction_offset_eV": "The film's conduction edge less the substrate's.", "work_of_separation_J_per_m2": "The energy to part the interface into two relaxed slabs, with the film still strained.", "shortest_distance_across_A": "The shortest distance between an atom of the substrate and one of the film.", "interface_dipole_eV": "How far joining raises the film's levels against the substrate's, from where a common vacuum level puts them."}, "search": ["the learned potential PET-MAD, with D3's dispersion, relaxed 32 placings of 2 pairs of endings, and has a work of separation of 1.96 J/m² for this one", "PbTiO₃ ends, before relaxing and in one cell of its face, in TiO₂, PbO at 1.9 Å", "Al₂O₃ ends, before relaxing and in one cell of its face, in AlO₂, Al at 0.9 Å, O₂ at 2.0 Å"], "other_endings": ["in the same DFT with PbTiO₃ ending in PbO, TiO₂ at 1.9 Å, which ranks 1.27 J/m² behind: valence offset −1.52 eV, conduction offset +2.26 eV, dipole +1.28 eV and work of separation 0.65 J/m², with a bare ionisation energy of 5.18 eV for PbTiO₃ and Al–O nearest across (its joined cell's furthest atom, of Pb, moved 0.27 Å)"], "bonding": "shortest distance across 1.95 Å (Al–O, the film's atom first); contacts within 1.17 times their covalent radii and 0.7 Å of both atoms' shortest: Al–O 6.2 per nm² at 1.95–1.96 Å, O–Ti 6.2 per nm² at 2.05–2.06 Å", "structure": {"cell_A": [[3.895, 4.133, 0.0], [-3.895, 4.133, 0.0], [0.0, 0.0, 53.76]], "symbols": "Pb O Ti O O Pb O Ti O O Pb O Ti O O Pb O Ti O O Pb O Ti O O Pb O Ti O O Pb O Ti O O Pb O Ti O O Pb O Ti O O Pb O Ti O O O O Al Al O O Al Al O O O O Al Al O O Al Al O O O O Al Al O O Al Al O O O O Al Al O O Al Al O O O O Al Al O O Al Al O O O O Al Al O O Al Al O O O O Al Al O O Al Al O O O O Al Al O O Al Al O O", "substrate_atoms": 50, "positions_from_the_learned_potential_A": [[0.01, 8.09, 6.59], [1.95, 2.58, 6.58], [1.95, 2.21, 8.43], [-1.95, 4.57, 8.44], [-0.0, 2.58, 8.46], [0.01, 8.25, 10.46], [1.94, 2.56, 10.43], [1.95, 2.23, 12.37], [-1.95, 4.58, 12.37], [0.0, 2.54, 12.37], [-0.0, 0.02, 14.32], [1.95, 2.54, 14.32], [1.95, 2.23, 16.26], [-1.95, 4.58, 16.26], [0.0, 2.54, 16.26], [-0.0, 0.02, 18.21], [1.95, 2.54, 18.21], [1.92, 2.23, 20.14], [-1.95, 4.59, 20.18], [0.0, 2.55, 20.1], [3.79, 4.2, 22.19], [1.87, 2.57, 22.11], [1.94, 2.12, 23.96], [-1.96, 4.5, 23.89], [0.04, 2.48, 24.19], [0.01, 3.96, 6.59], [-1.95, 2.58, 6.58], [-1.94, 2.21, 8.43], [1.94, 4.57, 8.44], [-0.0, 6.71, 8.46], [0.01, 4.12, 10.46], [-1.95, 2.56, 10.43], [-1.95, 2.23, 12.37], [1.95, 4.58, 12.37], [-0.0, 6.68, 12.37], [-0.0, 4.15, 14.32], [-1.95, 2.54, 14.32], [-1.95, 2.23, 16.26], [1.95, 4.58, 16.26], [-0.0, 6.68, 16.26], [-0.0, 4.15, 18.21], [-1.95, 2.54, 18.21], [-1.96, 2.23, 20.13], [1.95, 4.59, 20.12], [0.0, 6.68, 20.2], [-0.01, 4.16, 22.21], [-1.83, 2.46, 22.09], [-2.05, 2.29, 23.95], [1.96, 4.62, 24.17], [-0.02, 6.59, 23.9], [1.83, 4.79, 47.18], [0.09, 6.55, 47.15], [-1.96, 2.57, 46.91], [2.9, 3.6, 46.35], [-0.04, 0.51, 45.3], [-1.93, 2.55, 45.09], [0.97, 5.68, 44.1], [0.03, 0.43, 43.42], [-0.1, 6.84, 43.33], [2.01, 4.53, 43.21], [-0.07, 0.55, 41.47], [0.08, 4.47, 41.32], [1.91, 4.66, 41.28], [-2.93, 3.56, 40.52], [-0.05, 6.69, 39.51], [2.01, 4.57, 39.43], [-0.96, 1.5, 38.41], [0.05, 6.6, 37.65], [-2.02, 2.66, 37.61], [2.02, 2.44, 37.47], [-0.05, 6.74, 35.72], [2.04, 4.45, 35.58], [-0.03, 0.51, 35.54], [0.98, 5.6, 34.78], [-1.98, 2.54, 33.77], [0.07, 0.42, 33.68], [2.95, 3.55, 32.67], [-1.88, 2.45, 31.91], [1.89, 4.71, 31.87], [0.09, 6.56, 31.73], [-1.99, 2.58, 29.97], [2.04, 2.36, 29.86], [-0.02, 6.69, 29.81], [-0.96, 1.43, 29.03], [1.94, 4.55, 28.02], [0.05, 6.61, 27.94], [-0.87, 5.52, 26.95], [1.98, 4.51, 26.13], [1.97, 2.52, 25.98], [0.15, 4.37, 26.13], [-0.12, 2.72, 47.18], [-1.86, 4.48, 47.15], [-0.01, 4.63, 46.91], [0.95, 1.54, 46.35], [1.91, 2.58, 45.3], [0.02, 4.62, 45.09], [-0.98, 3.61, 44.1], [1.98, 2.5, 43.42], [-2.04, 4.77, 43.33], [0.06, 2.46, 43.21], [1.88, 2.62, 41.47], [-1.87, 2.4, 41.32], [-0.04, 2.59, 41.28], [-0.99, 5.62, 40.52], [-2.0, 4.63, 39.51], [0.06, 2.5, 39.43], [0.99, 3.57, 38.41], [-1.9, 4.53, 37.65], [-0.07, 4.72, 37.61], [0.08, 0.37, 37.47], [-2.0, 4.67, 35.72], [0.09, 2.38, 35.58], [1.92, 2.58, 35.54], [-0.97, 3.54, 34.78], [-0.03, 4.61, 33.77], [2.02, 2.48, 33.68], [1.01, 1.49, 32.67], [0.06, 4.51, 31.91], [-0.05, 2.64, 31.87], [-1.86, 4.49, 31.73], [-0.04, 4.65, 29.97], [0.1, 0.29, 29.86], [-1.97, 4.62, 29.81], [0.98, 3.5, 29.04], [-0.01, 2.49, 28.02], [-1.9, 4.54, 27.95], [-2.95, 3.58, 26.94], [0.0, 2.5, 26.15], [-0.1, 0.6, 26.15], [-1.92, 2.44, 25.98]], "relaxed_positions_A": [[0.01, 8.09, 6.59], [1.95, 2.58, 6.58], [1.95, 2.21, 8.43], [-1.95, 4.57, 8.44], [-0.0, 2.58, 8.46], [0.01, 8.25, 10.46], [1.94, 2.56, 10.43], [1.95, 2.23, 12.37], [-1.95, 4.58, 12.37], [0.0, 2.54, 12.37], [0.0, 0.02, 14.32], [1.95, 2.54, 14.32], [1.95, 2.23, 16.26], [-1.95, 4.58, 16.26], [0.0, 2.54, 16.26], [0.0, 0.02, 18.21], [1.95, 2.54, 18.21], [1.93, 2.23, 20.14], [-1.95, 4.59, 20.19], [0.0, 2.54, 20.1], [3.79, 4.23, 22.18], [1.87, 2.57, 22.11], [1.94, 2.13, 23.96], [-1.95, 4.5, 23.89], [0.04, 2.48, 24.2], [0.01, 3.96, 6.59], [-1.95, 2.58, 6.58], [-1.94, 2.21, 8.43], [1.94, 4.57, 8.44], [-0.0, 6.71, 8.46], [0.01, 4.12, 10.46], [-1.95, 2.56, 10.43], [-1.95, 2.23, 12.37], [1.95, 4.58, 12.37], [0.0, 6.68, 12.37], [0.0, 4.15, 14.32], [-1.95, 2.54, 14.32], [-1.95, 2.23, 16.26], [1.95, 4.58, 16.26], [0.0, 6.68, 16.26], [0.0, 4.15, 18.21], [-1.95, 2.54, 18.21], [-1.96, 2.23, 20.14], [1.95, 4.59, 20.13], [0.0, 6.68, 20.2], [-0.01, 4.17, 22.19], [-1.82, 2.45, 22.1], [-2.05, 2.3, 23.95], [1.96, 4.63, 24.18], [-0.02, 6.6, 23.89], [1.83, 4.79, 47.19], [0.09, 6.55, 47.16], [-1.96, 2.57, 46.92], [2.9, 3.6, 46.36], [-0.03, 0.52, 45.31], [-1.93, 2.56, 45.11], [0.97, 5.68, 44.11], [0.03, 0.44, 43.43], [-0.09, 6.84, 43.34], [2.01, 4.53, 43.22], [-0.07, 0.56, 41.48], [0.08, 4.47, 41.34], [1.91, 4.66, 41.3], [-2.93, 3.56, 40.54], [-0.05, 6.69, 39.52], [2.01, 4.57, 39.44], [-0.96, 1.51, 38.43], [0.05, 6.6, 37.67], [-2.02, 2.66, 37.63], [2.03, 2.44, 37.49], [-0.05, 6.74, 35.74], [2.04, 4.45, 35.59], [-0.02, 0.51, 35.55], [0.98, 5.61, 34.79], [-1.98, 2.54, 33.78], [0.08, 0.42, 33.7], [2.96, 3.56, 32.68], [-1.88, 2.45, 31.92], [1.89, 4.71, 31.88], [0.09, 6.56, 31.74], [-1.99, 2.58, 29.98], [2.05, 2.36, 29.86], [-0.02, 6.69, 29.82], [-0.96, 1.44, 29.04], [1.94, 4.55, 28.03], [0.06, 6.61, 27.95], [-0.87, 5.52, 26.96], [1.98, 4.51, 26.13], [1.97, 2.52, 25.99], [0.15, 4.37, 26.13], [-0.12, 2.72, 47.19], [-1.86, 4.48, 47.16], [-0.01, 4.63, 46.92], [0.95, 1.54, 46.36], [1.91, 2.58, 45.31], [0.02, 4.62, 45.11], [-0.98, 3.62, 44.11], [1.98, 2.5, 43.43], [-2.04, 4.77, 43.34], [0.06, 2.46, 43.22], [1.88, 2.62, 41.48], [-1.87, 2.4, 41.34], [-0.04, 2.59, 41.3], [-0.98, 5.62, 40.54], [-2.0, 4.63, 39.52], [0.06, 2.5, 39.44], [0.99, 3.57, 38.43], [-1.9, 4.53, 37.67], [-0.07, 4.73, 37.63], [0.08, 0.38, 37.49], [-2.0, 4.67, 35.74], [0.09, 2.38, 35.59], [1.92, 2.58, 35.55], [-0.97, 3.54, 34.79], [-0.03, 4.61, 33.78], [2.02, 2.48, 33.7], [1.01, 1.49, 32.68], [0.06, 4.51, 31.92], [-0.05, 2.64, 31.88], [-1.85, 4.49, 31.74], [-0.04, 4.66, 29.98], [0.1, 0.29, 29.86], [-1.97, 4.62, 29.82], [0.99, 3.51, 29.04], [-0.01, 2.5, 28.03], [-1.89, 4.54, 27.95], [-2.94, 3.58, 26.95], [0.0, 2.5, 26.15], [-0.1, 0.6, 26.15], [-1.92, 2.44, 25.99]], "largest_force_eV_per_A": 0.065}, "run_times": ["structure search with the learned potential PET-MAD and D3 (130 atoms): 209 s on 16 vCPUs (Intel Xeon).", "r²SCAN+rVV10 potentials and edges of a bulk crystal in our DFT code, 2 runs (5 to 10 atoms): 4 to 5 s each on 16 vCPUs (AMD EPYC, Intel Xeon).", "HSE06 band edges of a bulk crystal in our DFT code, 2 runs (5 to 10 atoms): 10 to 27 s each on 16 vCPUs (AMD EPYC, Intel Xeon).", "r²SCAN+rVV10 relaxation of a slab in our DFT code, 5 runs (50 to 130 atoms): 35 to 517 s each on 16 vCPUs (AMD EPYC, Intel Xeon).", "r²SCAN+rVV10 single point of a slab in our DFT code, 5 runs (50 to 130 atoms): 18 to 107 s each on 16 vCPUs (Intel Xeon)."]}